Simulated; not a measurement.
{"reaction": "Ir(acac)(CO)2 + Al(CH3)3 → Ir(CH3)(CO)2 + Al(acac)(CH3)2", "what": "Exchange of ligands in the gas: acac on Ir changes places with CH3 on the Al of Al(CH3)3.", "abbreviations": {"acac": "acetylacetonate, C5H7O2"}, "about": "One reaction of two uncharged molecules in the gas. The first is a precursor for atomic layer or chemical vapour deposition, a fragment of one or the product of its earlier exchanges, and the other a co-reactant, etchant, by-product or radical that it may meet. Such reactions run where doses overlap, and are only analogues of those on a surface. The reaction was listed by rule, so the same pair may react faster in another way, and its molecules may never have been made. Each is taken as a monomer, though some, such as BH3 and many of Al's, dimerise. Formulas show which atoms are joined, and no multiple bonds.", "method": {"program": "PySCF 2.15.1, in Gaussian basis sets with density fitting. Elements beyond Kr have scalar-relativistic core potentials, and lighter ones no relativity.", "search": "The learned potential OrbMol-v2 searched each molecule's shapes, conformers and spins. It sought the path from random guesses with the bonds half made, and by drawing the free molecules together, and followed each saddle down on both sides. Isomers of one complex are taken to interconvert freely.", "structures": "The lowest few forms of each molecule and the lowest path's saddles were relaxed in ωB97X-D3(BJ), in def2-TZVP with def2-SVP on C and H. So were that path's intermediates, and the reactants' complex and the deepest one where the potential binds them by over 34 kJ/mol, in one whole spin. That functional also gave the harmonic vibrations (by finite differences), the dipoles, the Mayer bond orders and the Hirshfeld charges, whose free atoms are spherical, spin-restricted Hartree–Fock ones.", "energies": "Single points on those structures in def2-TZVPD, with no counterpoise correction. ωB97M-V is the main method, and each molecule has the spin that is lowest in it. Open shells are unrestricted, and so is a singlet saddle, pair's complex or molecule with a partly filled d shell, where ωB97X-D3(BJ) finds that lower. Those states were tested for stability only in that functional, from which the others start. The d⁰ molecules of Cr, Ru and Os were tested too, unless a doubt says otherwise, but are taken as open shells only where all four functionals prefer that by 8 kJ/mol or more, since exact exchange favours it. Other singlet molecules are restricted and untested. r²SCAN has no exact exchange, and usually puts barriers too low. Spin–orbit coupling is left out, but for the levels of free O, OH and halogen atoms, which are from separate first-order PBE0 runs in our DFT code.", "thermal_terms": "Ideal gases at 1 bar, of rigid rotors with unscaled harmonic vibrations, each in one conformer. The entropy of modes under about 100 cm⁻¹ is damped by Grimme's formula. All the methods share these terms.", "rates": "Transition-state theory from the free reactants over each saddle, with Eckart's tunnelling. That is in series with their meeting, as hard spheres 5 Å across, and with the products' parting, by detailed balance with such a meeting (or for a single product, with its falling apart at kT/h). They're forward rates, in the limit of high pressure, with any complex in a steady state. An error of 10 kJ/mol changes one eightfold at 300 °C. The shared entropies' error can be tenfold too, and isn't in the spread."}, "known_errors": ["Against measurements on small molecules, ωB97M-V missed three of our five marks. Its reaction enthalpies are off by 7 kJ/mol on average (8%) in 27 cases with no transition metal, which passed, and by 20 (24%) in 14 with one, which missed. Its 16 rates of abstraction are off threefold on average, which passed. Its 12 other rates are off twentyfold, and their changes between like cases by 106%, which missed. The worst are its only two of transition metals: Ti(NMe2)4 with NH3 is ten million times too slow, for no known reason, and Fe(CO)4 with H2, which changes spin, 20,000 times too fast. Its 20 activation energies are off by 7 kJ/mol (42%), which missed. In that order CCSD(T), which lacks that Ti case, is off by 6%, 16%, elevenfold, eightfold and 21%. Four more cases have no calculated rate. Nearly all the rates are of silanes and germanes, and none is of Mo, W, Ru, Rh or Ir, nor of an exchange between centres, a silylation, an addition to an oxo or a transfer of O.", "In 47 random cases with a rate, most of them small, a separate search from other random starts gave one over ten times higher in 1 (2%), by 300,000 times, and over ten times lower in 2.", "DFT refines only the potential's lowest saddle for a stage, unless that fails. "], "molecules": {"Ir(acac)(CO)2": {"spin": "singlet", "reacting_bonds": ["Ir–O 2.04 Å, order 0.47; summed over that group's 2 donor atoms, 0.94"], "charges_e": ["Ir +0.09"], "dipole_D": 4.24, "symmetry_number": 2}, "Al(CH3)3": {"spin": "singlet", "reacting_bonds": ["Al–C 1.96 Å, order 1.05"], "dipole_D": 0.01, "symmetry_number": 6}, "Ir(CH3)(CO)2": {"spin": "singlet", "reacting_bonds": ["Ir–C 2.06 Å, order 0.90"], "charges_e": ["Ir +0.12"], "dipole_D": 1.87, "symmetry_number": 1}, "Al(acac)(CH3)2": {"spin": "singlet", "reacting_bonds": ["Al–O 1.85 Å, order 0.67; summed over that group's 2 donor atoms, 1.34"], "charges_e": ["Al +0.50"], "dipole_D": 4.59, "symmetry_number": 2}}, "reaction_enthalpy_at_298_K_kJ_mol": {"ωB97M-V": -27.3, "PW6B95-D3(BJ)": -29.2, "PBE0-D3(BJ)": -26.4, "r²SCAN-D4": -26.4, "range": "2.8 kJ/mol, 10% of their mean size", "signs": "agree"}, "of_which_zero_point_kJ_mol": -0.7, "reaction_entropy_at_298_K_J_mol_K": 17.4, "ωB97M-V_reaction_free_energy_at_1_bar_kJ_mol": {"100 °C": -34.2, "200 °C": -36.7, "300 °C": -39.4, "400 °C": -42.1}, "paths": [{"whole_spin": "singlet", "tries": 304, "path": "The lowest found. A lower one may exist.", "stages": [{"saddle_between": "the reactants' complex and the products' complex, by descents in DFT", "imaginary_mode_cm-1": "123i", "enthalpy_over_the_free_reactants_at_298_K_kJ_mol": {"ωB97M-V": -15.5, "PW6B95-D3(BJ)": -9.5, "PBE0-D3(BJ)": -8.4, "r²SCAN-D4": -10.7, "range": "7.1 kJ/mol, 64% of their mean size", "signs": "agree"}, "of_which_zero_point_kJ_mol": 4.7, "entropy_at_298_K_J_mol_K": -191.1, "parting": ["Ir–O 2.08 Å, order 0.39; summed over that group's 2 donor atoms, 0.54", "Al–C 2.03 Å, order 0.85"], "forming": ["Ir–C 2.56 Å, order 0.23", "Al–O 1.90 Å, order 0.50"], "charge_on_the_first_reactants_atoms_e": 0.22, "structure_Å": "Ir 0.00 0.00 0.00; C -1.13 -4.18 0.66; H -2.22 -4.34 0.71; H -0.77 -4.42 -0.35; H -0.66 -4.84 1.40; C -0.83 -2.74 0.98; O -0.34 -2.05 0.05; C -1.14 -2.28 2.30; H -1.68 -2.99 2.94; C -0.75 -1.10 2.88; C -1.05 -0.78 4.31; H -0.10 -0.66 4.86; H -1.59 0.18 4.36; H -1.65 -1.57 4.79; O -0.06 -0.17 2.26; C -0.94 0.12 -1.57; O -1.52 0.18 -2.56; C 0.22 1.83 -0.06; O 0.33 2.97 -0.11; Al 1.81 0.11 2.36; C 2.39 -0.69 0.59; H 2.47 -1.78 0.75; H 2.20 -0.54 -0.49; H 3.41 -0.27 0.71; C 2.47 -1.11 3.76; H 2.33 -0.71 4.79; H 3.55 -1.27 3.64; H 2.00 -2.11 3.72; C 2.09 2.05 2.57; H 2.72 2.25 3.46; H 2.59 2.52 1.71; H 1.15 2.60 2.73"}], "lowest_complexes_found": [{"what": "the reactants' complex", "enthalpy_over_the_free_reactants_at_298_K_kJ_mol": {"ωB97M-V": -55.0, "PW6B95-D3(BJ)": -51.7, "PBE0-D3(BJ)": -46.5, "r²SCAN-D4": -47.3, "range": "8.5 kJ/mol, 17% of their mean size", "signs": "agree"}, "entropy_at_298_K_J_mol_K": -178.9, "parting": ["Ir–O 2.06 Å, order 0.42; summed over that group's 2 donor atoms, 0.73", "Al–C 1.98 Å, order 1.03"], "forming": ["Ir–C 3.37 Å, order 0.04", "Al–O 2.04 Å, order 0.34"], "charge_on_the_first_reactants_atoms_e": 0.32}]}], "rates": {"°C": [100, 200, 300, 400], "log10_rate_constant_cm3_per_molecule_and_s": {"ωB97M-V": [-14.2, -14.4, -14.5, -14.5], "PW6B95-D3(BJ)": [-15.0, -15.1, -15.0, -15.0], "PBE0-D3(BJ)": [-15.2, -15.2, -15.1, -15.1], "r²SCAN-D4": [-14.9, -14.9, -14.9, -14.9], "range": [1.0, 0.8, 0.6, 0.6]}, "ωB97M-V_log10_chance_per_collision": [-4.6, -4.9, -5.0, -5.1], "ωB97M-V_limited_at_300_°C_by": "a saddle", "ωB97M-V_tunnelling_factor_at_the_highest_saddle": [1.0, 1.0, 1.0, 1.0]}, "doubts": ["Some of these results are doubtful; see the notes after them."], "notes_on_the_results": {"doubts": ["Its highest saddle lies below the free reactants in electronic energy, where transition-state theory overstates the rate. No barrier was sought on the way into the complex before it."]}, "run_times": ["search over shapes, conformers and spins, with the learned potential OrbMol-v2, 4 runs (9 to 23 atoms): 26 to 107 s each on 4 vCPUs (AMD EPYC).", "ωB97X-D3(BJ) relaxations and vibrations, and single points in four functionals, in PySCF (19 atoms): 1,615 s on 16 vCPUs (AMD EPYC).", "ωB97X-D3(BJ) relaxations and vibrations, and single points in four functionals, in PySCF (13 atoms): 320 s on 4 vCPUs (AMD EPYC).", "ωB97X-D3(BJ) relaxations and vibrations, and single points in four functionals, in PySCF, 2 runs (9 to 23 atoms): 280 to 1,598 s each on 8 vCPUs (AMD EPYC).", "search for a reaction's path, with the learned potential OrbMol-v2, 3 runs (32 atoms): 1,653 to 2,998 s each on 16 vCPUs (AMD EPYC, Intel Xeon).", "ωB97X-D3(BJ) saddle search and vibrations, and single points in four functionals, in PySCF (32 atoms): 11,909 s on 16 vCPUs (AMD EPYC).", "ωB97X-D3(BJ) relaxation of a complex, in PySCF (32 atoms): 3,543 s on 16 vCPUs (AMD EPYC).", "ωB97X-D3(BJ) relaxation of a complex, its vibrations, and single points in four functionals, in PySCF (32 atoms): 7,350 s on 16 vCPUs (AMD EPYC)."]}